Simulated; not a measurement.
{"series": "Thermal ALD on MnP-type RhSi(011) with Si2H6", "what_changes": "the metal's precursor", "about": "These values are gathered from the members' own records, and the series may have further members that aren't given here. A pair of members is compared in the methods that have both. The methods disagree on it if two put it in opposite orders, each by more than any stated margin, and it's otherwise too close to tell if one is within that margin. Signs are counted likewise. A percentage is null where the mean size is within the margin. Agreement between methods doesn't show that they're right.", "quantities": [{"quantity": "the lowest temperature at which the film grows, limited or not, in K"}, {"quantity": "the lowest temperature at which the precursor by itself goes on depositing its metal, or a carbide, nitride, oxide or phosphide of it, in K", "methods_and_checks": ["Our own mean-field simulations of thermal ALD on one face of the film, every 25 °C from 50 to 650 °C, with rate constants from plane-wave DFT: rev-vdW-DF2's structures and vibrations, and each functional's single points. Doses are 10 Pa of the precursor for 2 s and 100 Pa of each co-reactant for 10 s. optB88-vdW is close kin to rev-vdW-DF2, and RPBE has no dispersion, which can give a molecule a false barrier to landing. The model has only the film's own surface and buries free carbon only where a quantity says so, so it can miss the decomposition that ends a real window. It assumes that by-products never return, so that an uphill cycle can run, that a dose of Si or B limits itself, and that just one layer of a compound film can react in a cycle, and mixes freely. It also assumes that H and a co-reactant's own species don't crowd the precursor's, though in DFT's layers they do. Many windows rest on that, so a note gives rev-vdW-DF2's value with shared crowding where it differs. Each cycle has its own list of steps, whose choice can change a carbon-bearing precursor's growth hundreds of times, and decide whether there is any. A full layer can jam, since a step's products need their whole size in it, which can give a false lack of growth. Growth counts as the film's where it's near its composition, the precursor doesn't go on depositing with its residues, and no one foreign solid stays favoured, with over one atom a nm² of its foreign elements on the face, through all the doses (in unlimited growth, the precursor's) of the last cycle, or of most of the last ones where they swing. One usually is after some dose, so a real film may be impure. Growth doesn't count as self-limited where a longer dose of the precursor, or of a co-reactant with Al or Zn, was found to raise the deposit steeply, to several layers. All four functionals put every checked deposition from a halide, a carbonyl or RuO4 too far uphill, by about half of its enthalpy's mean size, so a lack of growth, or etching, may be false even where they agree. This model missed our pass mark against published processes (70% of each outcome right, and temperatures within 50 K, better than guessing their median and 75% in order). So did an earlier version, whose cases guided its changes. It ran at its own doses, on flat faces, and is fitted to no case, but wasn't built blind to any. Growth counted, self-limited or not, at any temperature that the paper tried, unless one foreign solid stayed favoured. The figures are rev-vdW-DF2's. Its new cases are too few for a pass. Of 6 processes that grew the metal, it grew it in 3, but all of those are just old cases with one more dose. In 6 that grew an oxide or a nitride, it grew no metal, but nothing else either. For 7 precursors, its temperatures of decomposition were a mean 219 K from the published ones (42% of the absolute temperature; +162 K with its sign), or 120 K (23%; +40 K) if their carbon can become graphite, against 85 K for guessing their median. Many of the published ones are only upper bounds, and one is disputed. On the old cases, which are no test of the changes, it grew the metal in 19 of the 24 that did (RPBE in 4, and rev-vdW-DF2 in 2 if every adsorbate crowds every other), and wrongly in 3 of the 11 that didn't. It was off by 78 K (16%; +58 K) in 18 lowest reported temperatures of growth, against 47 K for guessing, and by 267 K (50%; +255 K) in 8 of decomposition, or 126 K (24%; +37 K) with graphite, against 86 K. Temperatures outside 50 to 650 °C count as those ends, and without graphite 9 of the 15 precursors didn't decompose below 650 °C. Most of the processes that grew the metal burn the ligands of Ru, Rh or Ir, and none confirms the model's growth from a chloride, or of a silicide or an aluminide. The model also missed our pass mark on published processes for Co, Cu, Ni, Pt, W and four nitrides, with no silicide or aluminide among them. They were listed beforehand, but the model was then changed after runs on closely related cycles, and a few weren't calculated. In rev-vdW-DF2 it grew the metal in 13 of 15 that did (7 if every adsorbate crowds every other, and 4 in RPBE), though two of those were only a Cu precursor's own decomposition. The count stayed at 13 until more of nitrogen's steps were added, which made it 14, but that came after these results had been seen, so the gain is no test. It grew the metal in just 2 of 12 more that had been set aside as poorer tests. It grew a conducting nitride in 2 of 10 that did, and only from 450 °C. Of 28 that gave an oxide, another nitride or nothing, it wrongly grew the conductor in 11 (4 with that crowding), and nothing in 14. With O₂ or O₃ as the only co-reactant, all 12 processes of Co, Cu, Ni and W really gave oxides, but it gave the metal in 7. It was off by a mean 122 K (23% of the absolute temperature; +89 K with its sign) in 11 lowest reported temperatures of growth, most of all on the nitrides, against 79 K for guessing their median. In 11 temperatures of decomposition, many only bounds and none on Cu or Ni, it was off by 264 K (51%; +264 K), or 135 K (26%; +84 K) with graphite, against 66 K. Those figures count as 650 °C the 2 that didn't grow below that, and the 7 that didn't decompose (1 with graphite)."], "members": [{"member": "Rh(C2H4)2Cp", "note": "No temperature can be given in rev-vdW-DF2, r²SCAN+rVV10, optB88-vdW and RPBE. The precursor's carbon has no sink in the model's main runs, so any that stays shuts the face, and limits the growth by assumption. A lack of deposition by the precursor alone, or a window's upper end, is therefore no sign that it's stable. In the other limit, if its carbon can also become graphite with no barrier, which may be too easy, the precursor alone first goes on depositing at 600 °C in rev-vdW-DF2. Only bare C atoms and chains become graphite, so any other fragments can jam the face, and delay that by over 100 K."}, {"member": "Rh(CH2CHCH2)(CO)2", "note": "Any metal from the precursor by itself grows at this compound face's rates, though it would soon cover the face, so such growth may be false. The precursor's carbon has no sink in the model's main runs, so any that stays shuts the face, and limits the growth by assumption. A lack of deposition by the precursor alone, or a window's upper end, is therefore no sign that it's stable. Only bare C atoms and chains become graphite, so any other fragments can jam the face, and delay that by over 100 K.", "rev-vdW-DF2": 573.0, "r²SCAN+rVV10": 598.0, "optB88-vdW": 598.0, "RPBE": 498.0}, {"member": "Rh(CH2CHCH2)3", "note": "With shared crowding, 598 K. Any metal from the precursor by itself grows at this compound face's rates, though it would soon cover the face, so such growth may be false. As the precursor lands, a ligand already lets go of much of its hold on the metal, so its binding includes that, and its first barriers aren't those of the whole molecule. Whether a search finds such a form is partly chance, and can make similar precursors' binding differ by over 2 eV. The precursor's carbon has no sink in the model's main runs, so any that stays shuts the face, and limits the growth by assumption. A lack of deposition by the precursor alone, or a window's upper end, is therefore no sign that it's stable. Only bare C atoms and chains become graphite, so any other fragments can jam the face, and delay that by over 100 K.", "rev-vdW-DF2": 573.0, "r²SCAN+rVV10": 623.0, "optB88-vdW": 623.0, "RPBE": 598.0}, {"member": "Rh(Me-amd)(CO)2", "note": "Any metal from the precursor by itself grows at this compound face's rates, though it would soon cover the face, so such growth may be false. As the precursor lands, a ligand already lets go of much of its hold on the metal, so its binding includes that, and its first barriers aren't those of the whole molecule. Whether a search finds such a form is partly chance, and can make similar precursors' binding differ by over 2 eV. The precursor's carbon has no sink in the model's main runs, so any that stays shuts the face, and limits the growth by assumption. A lack of deposition by the precursor alone, or a window's upper end, is therefore no sign that it's stable. Only bare C atoms and chains become graphite, so any other fragments can jam the face, and delay that by over 100 K.", "r²SCAN+rVV10": 473.0, "optB88-vdW": 423.0, "RPBE": 473.0}, {"member": "Rh(acac)(CO)2", "note": "No temperature can be given in r²SCAN+rVV10. Any metal from the precursor by itself grows at this compound face's rates, though it would soon cover the face, so such growth may be false. As the precursor lands, a ligand already lets go of much of its hold on the metal, so its binding includes that, and its first barriers aren't those of the whole molecule. Whether a search finds such a form is partly chance, and can make similar precursors' binding differ by over 2 eV. The precursor's carbon has no sink in the model's main runs, so any that stays shuts the face, and limits the growth by assumption. A lack of deposition by the precursor alone, or a window's upper end, is therefore no sign that it's stable. In the other limit, if its carbon can also become graphite with no barrier, which may be too easy, the precursor alone first goes on depositing at 575 °C in rev-vdW-DF2. Only bare C atoms and chains become graphite, so any other fragments can jam the face, and delay that by over 100 K. Near or below the simulated amounts of O*, DFT's layers rebuild the face or react, so their saturation is unsure, and a real face may go on reacting.", "rev-vdW-DF2": 848.0, "optB88-vdW": 898.0, "RPBE": 823.0}, {"member": "Rh(acac)3", "note": "No temperature can be given in r²SCAN+rVV10 and RPBE. With shared crowding, 748 K. Any metal from the precursor by itself grows at this compound face's rates, though it would soon cover the face, so such growth may be false. The precursor's carbon has no sink in the model's main runs, so any that stays shuts the face, and limits the growth by assumption. A lack of deposition by the precursor alone, or a window's upper end, is therefore no sign that it's stable. In the other limit, if its carbon can also become graphite with no barrier, which may be too easy, the precursor alone first goes on depositing at 375 °C in rev-vdW-DF2. Only bare C atoms and chains become graphite, so any other fragments can jam the face, and delay that by over 100 K.", "rev-vdW-DF2": 673.0, "optB88-vdW": 923.0}, {"member": "RhCl3", "note": "Any metal from the precursor by itself grows at this compound face's rates, though it would soon cover the face, so such growth may be false. In rev-vdW-DF2, if it is as volatile as RhI3, RhCl3's dose is over 10,000 times its vapour pressure at 50 to 575 °C, so it would probably just condense there. The model doesn't let it, so any growth there may be false. Near or below the simulated amounts of Cl*, DFT's layers rebuild the face or react, so their saturation is unsure, and a real face may go on reacting.", "rev-vdW-DF2": 423.0, "r²SCAN+rVV10": 498.0, "optB88-vdW": 423.0, "RPBE": 348.0}, {"member": "RhCp(CO)2", "note": "No temperature can be given in rev-vdW-DF2, r²SCAN+rVV10, optB88-vdW and RPBE. The precursor's carbon has no sink in the model's main runs, so any that stays shuts the face, and limits the growth by assumption. A lack of deposition by the precursor alone, or a window's upper end, is therefore no sign that it's stable. In the other limit, if its carbon can also become graphite with no barrier, which may be too easy, the precursor alone first goes on depositing at 625 °C in rev-vdW-DF2. Only bare C atoms and chains become graphite, so any other fragments can jam the face, and delay that by over 100 K."}, {"member": "RhF6", "note": "None up to 923 K in rev-vdW-DF2, r²SCAN+rVV10, optB88-vdW and RPBE. Near or below the simulated amounts of F*, DFT's layers rebuild the face or react, so their saturation is unsure, and a real face may go on reacting."}, {"member": "RhH(PF3)4", "note": "None up to 923 K in RPBE. Any metal from the precursor by itself grows at this compound face's rates, though it would soon cover the face, so such growth may be false.", "rev-vdW-DF2": 848.0, "r²SCAN+rVV10": 848.0, "optB88-vdW": 773.0}, {"member": "[RhCl(CO)2]2", "note": "Any metal from the precursor by itself grows at this compound face's rates, though it would soon cover the face, so such growth may be false. The precursor's carbon has no sink in the model's main runs, so any that stays shuts the face, and limits the growth by assumption. A lack of deposition by the precursor alone, or a window's upper end, is therefore no sign that it's stable. In the other limit, if its carbon can also become graphite with no barrier, which may be too easy, the precursor alone first goes on depositing at 325 °C in rev-vdW-DF2. Only bare C atoms and chains become graphite, so any other fragments can jam the face, and delay that by over 100 K. RhCl3 (which is assumed to be as volatile as RhI3) leaves as fast as its vapour pressure in the model allows at 550 to 625 °C in r²SCAN+rVV10. That rate is an upper bound, and the pressure can be several powers of ten off, so any etching, onset or end of growth there is unsure. Near or below the simulated amounts of Cl*, DFT's layers rebuild the face or react, so their saturation is unsure, and a real face may go on reacting.", "rev-vdW-DF2": 598.0, "r²SCAN+rVV10": 648.0, "optB88-vdW": 623.0, "RPBE": 648.0}, {"member": "[RhCl(PF3)2]2", "note": "Any metal from the precursor by itself grows at this compound face's rates, though it would soon cover the face, so such growth may be false. Near or below the simulated amounts of Cl*, DFT's layers rebuild the face or react, so their saturation is unsure, and a real face may go on reacting.", "rev-vdW-DF2": 648.0, "r²SCAN+rVV10": 723.0, "optB88-vdW": 673.0, "RPBE": 748.0}]}, {"quantity": "the lowest temperature at which one dose of the precursor by itself leaves a C atom a nm² in broken ligands, in K", "methods_and_checks": ["Our own mean-field simulations of thermal ALD on one face of the film, every 25 °C from 50 to 650 °C, with rate constants from plane-wave DFT: rev-vdW-DF2's structures and vibrations, and each functional's single points. Doses are 10 Pa of the precursor for 2 s and 100 Pa of each co-reactant for 10 s. optB88-vdW is close kin to rev-vdW-DF2, and RPBE has no dispersion, which can give a molecule a false barrier to landing. The model has only the film's own surface and buries free carbon only where a quantity says so, so it can miss the decomposition that ends a real window. It assumes that by-products never return, so that an uphill cycle can run, that a dose of Si or B limits itself, and that just one layer of a compound film can react in a cycle, and mixes freely. It also assumes that H and a co-reactant's own species don't crowd the precursor's, though in DFT's layers they do. Many windows rest on that, so a note gives rev-vdW-DF2's value with shared crowding where it differs. Each cycle has its own list of steps, whose choice can change a carbon-bearing precursor's growth hundreds of times, and decide whether there is any. A full layer can jam, since a step's products need their whole size in it, which can give a false lack of growth. Growth counts as the film's where it's near its composition, the precursor doesn't go on depositing with its residues, and no one foreign solid stays favoured, with over one atom a nm² of its foreign elements on the face, through all the doses (in unlimited growth, the precursor's) of the last cycle, or of most of the last ones where they swing. One usually is after some dose, so a real film may be impure. Growth doesn't count as self-limited where a longer dose of the precursor, or of a co-reactant with Al or Zn, was found to raise the deposit steeply, to several layers. All four functionals put every checked deposition from a halide, a carbonyl or RuO4 too far uphill, by about half of its enthalpy's mean size, so a lack of growth, or etching, may be false even where they agree. This model missed our pass mark against published processes (70% of each outcome right, and temperatures within 50 K, better than guessing their median and 75% in order). So did an earlier version, whose cases guided its changes. It ran at its own doses, on flat faces, and is fitted to no case, but wasn't built blind to any. Growth counted, self-limited or not, at any temperature that the paper tried, unless one foreign solid stayed favoured. The figures are rev-vdW-DF2's. Its new cases are too few for a pass. Of 6 processes that grew the metal, it grew it in 3, but all of those are just old cases with one more dose. In 6 that grew an oxide or a nitride, it grew no metal, but nothing else either. For 7 precursors, its temperatures of decomposition were a mean 219 K from the published ones (42% of the absolute temperature; +162 K with its sign), or 120 K (23%; +40 K) if their carbon can become graphite, against 85 K for guessing their median. Many of the published ones are only upper bounds, and one is disputed. On the old cases, which are no test of the changes, it grew the metal in 19 of the 24 that did (RPBE in 4, and rev-vdW-DF2 in 2 if every adsorbate crowds every other), and wrongly in 3 of the 11 that didn't. It was off by 78 K (16%; +58 K) in 18 lowest reported temperatures of growth, against 47 K for guessing, and by 267 K (50%; +255 K) in 8 of decomposition, or 126 K (24%; +37 K) with graphite, against 86 K. Temperatures outside 50 to 650 °C count as those ends, and without graphite 9 of the 15 precursors didn't decompose below 650 °C. Most of the processes that grew the metal burn the ligands of Ru, Rh or Ir, and none confirms the model's growth from a chloride, or of a silicide or an aluminide. The model also missed our pass mark on published processes for Co, Cu, Ni, Pt, W and four nitrides, with no silicide or aluminide among them. They were listed beforehand, but the model was then changed after runs on closely related cycles, and a few weren't calculated. In rev-vdW-DF2 it grew the metal in 13 of 15 that did (7 if every adsorbate crowds every other, and 4 in RPBE), though two of those were only a Cu precursor's own decomposition. The count stayed at 13 until more of nitrogen's steps were added, which made it 14, but that came after these results had been seen, so the gain is no test. It grew the metal in just 2 of 12 more that had been set aside as poorer tests. It grew a conducting nitride in 2 of 10 that did, and only from 450 °C. Of 28 that gave an oxide, another nitride or nothing, it wrongly grew the conductor in 11 (4 with that crowding), and nothing in 14. With O₂ or O₃ as the only co-reactant, all 12 processes of Co, Cu, Ni and W really gave oxides, but it gave the metal in 7. It was off by a mean 122 K (23% of the absolute temperature; +89 K with its sign) in 11 lowest reported temperatures of growth, most of all on the nitrides, against 79 K for guessing their median. In 11 temperatures of decomposition, many only bounds and none on Cu or Ni, it was off by 264 K (51%; +264 K), or 135 K (26%; +84 K) with graphite, against 66 K. Those figures count as 650 °C the 2 that didn't grow below that, and the 7 that didn't decompose (1 with graphite)."], "members": [{"member": "Rh(C2H4)2Cp", "note": "None up to 923 K in RPBE. Perhaps lower in rev-vdW-DF2 and r²SCAN+rVV10. The precursor's carbon has no sink in the model's main runs, so any that stays shuts the face, and limits the growth by assumption. A lack of deposition by the precursor alone, or a window's upper end, is therefore no sign that it's stable. In the other limit, if its carbon can also become graphite with no barrier, which may be too easy, the precursor alone first goes on depositing at 600 °C in rev-vdW-DF2. Only bare C atoms and chains become graphite, so any other fragments can jam the face, and delay that by over 100 K.", "rev-vdW-DF2": 323.0, "r²SCAN+rVV10": 323.0, "optB88-vdW": 573.0}, {"member": "Rh(CH2CHCH2)(CO)2", "note": "Perhaps lower in optB88-vdW. With shared crowding, 498 K. Any metal from the precursor by itself grows at this compound face's rates, though it would soon cover the face, so such growth may be false. The precursor's carbon has no sink in the model's main runs, so any that stays shuts the face, and limits the growth by assumption. A lack of deposition by the precursor alone, or a window's upper end, is therefore no sign that it's stable. Only bare C atoms and chains become graphite, so any other fragments can jam the face, and delay that by over 100 K.", "rev-vdW-DF2": 348.0, "optB88-vdW": 323.0}, {"member": "Rh(CH2CHCH2)3", "note": "Perhaps lower in rev-vdW-DF2, r²SCAN+rVV10 and optB88-vdW. Any metal from the precursor by itself grows at this compound face's rates, though it would soon cover the face, so such growth may be false. As the precursor lands, a ligand already lets go of much of its hold on the metal, so its binding includes that, and its first barriers aren't those of the whole molecule. Whether a search finds such a form is partly chance, and can make similar precursors' binding differ by over 2 eV. The precursor's carbon has no sink in the model's main runs, so any that stays shuts the face, and limits the growth by assumption. A lack of deposition by the precursor alone, or a window's upper end, is therefore no sign that it's stable. Only bare C atoms and chains become graphite, so any other fragments can jam the face, and delay that by over 100 K.", "rev-vdW-DF2": 323.0, "r²SCAN+rVV10": 323.0, "optB88-vdW": 323.0, "RPBE": 398.0}, {"member": "Rh(Me-amd)(CO)2", "note": "Perhaps lower in rev-vdW-DF2, r²SCAN+rVV10, optB88-vdW and RPBE. With shared crowding, 423 K. Any metal from the precursor by itself grows at this compound face's rates, though it would soon cover the face, so such growth may be false. As the precursor lands, a ligand already lets go of much of its hold on the metal, so its binding includes that, and its first barriers aren't those of the whole molecule. Whether a search finds such a form is partly chance, and can make similar precursors' binding differ by over 2 eV. The precursor's carbon has no sink in the model's main runs, so any that stays shuts the face, and limits the growth by assumption. A lack of deposition by the precursor alone, or a window's upper end, is therefore no sign that it's stable. Only bare C atoms and chains become graphite, so any other fragments can jam the face, and delay that by over 100 K.", "rev-vdW-DF2": 323.0, "r²SCAN+rVV10": 323.0, "optB88-vdW": 323.0, "RPBE": 323.0}, {"member": "Rh(acac)(CO)2", "note": "Perhaps lower in rev-vdW-DF2, r²SCAN+rVV10, optB88-vdW and RPBE. Any metal from the precursor by itself grows at this compound face's rates, though it would soon cover the face, so such growth may be false. As the precursor lands, a ligand already lets go of much of its hold on the metal, so its binding includes that, and its first barriers aren't those of the whole molecule. Whether a search finds such a form is partly chance, and can make similar precursors' binding differ by over 2 eV. The precursor's carbon has no sink in the model's main runs, so any that stays shuts the face, and limits the growth by assumption. A lack of deposition by the precursor alone, or a window's upper end, is therefore no sign that it's stable. In the other limit, if its carbon can also become graphite with no barrier, which may be too easy, the precursor alone first goes on depositing at 575 °C in rev-vdW-DF2. Only bare C atoms and chains become graphite, so any other fragments can jam the face, and delay that by over 100 K. Near or below the simulated amounts of O*, DFT's layers rebuild the face or react, so their saturation is unsure, and a real face may go on reacting.", "rev-vdW-DF2": 323.0, "r²SCAN+rVV10": 323.0, "optB88-vdW": 323.0, "RPBE": 323.0}, {"member": "Rh(acac)3", "note": "None up to 923 K in RPBE. Perhaps lower in rev-vdW-DF2, r²SCAN+rVV10 and optB88-vdW. Any metal from the precursor by itself grows at this compound face's rates, though it would soon cover the face, so such growth may be false. The precursor's carbon has no sink in the model's main runs, so any that stays shuts the face, and limits the growth by assumption. A lack of deposition by the precursor alone, or a window's upper end, is therefore no sign that it's stable. In the other limit, if its carbon can also become graphite with no barrier, which may be too easy, the precursor alone first goes on depositing at 375 °C in rev-vdW-DF2. Only bare C atoms and chains become graphite, so any other fragments can jam the face, and delay that by over 100 K.", "rev-vdW-DF2": 323.0, "r²SCAN+rVV10": 323.0, "optB88-vdW": 323.0}, {"member": "RhCp(CO)2", "note": "Perhaps lower in rev-vdW-DF2, r²SCAN+rVV10 and optB88-vdW. With shared crowding, 548 K. The precursor's carbon has no sink in the model's main runs, so any that stays shuts the face, and limits the growth by assumption. A lack of deposition by the precursor alone, or a window's upper end, is therefore no sign that it's stable. In the other limit, if its carbon can also become graphite with no barrier, which may be too easy, the precursor alone first goes on depositing at 625 °C in rev-vdW-DF2. Only bare C atoms and chains become graphite, so any other fragments can jam the face, and delay that by over 100 K.", "rev-vdW-DF2": 323.0, "r²SCAN+rVV10": 323.0, "optB88-vdW": 323.0, "RPBE": 748.0}, {"member": "[RhCl(CO)2]2", "note": "None up to 923 K in rev-vdW-DF2, r²SCAN+rVV10, optB88-vdW and RPBE. Any metal from the precursor by itself grows at this compound face's rates, though it would soon cover the face, so such growth may be false. The precursor's carbon has no sink in the model's main runs, so any that stays shuts the face, and limits the growth by assumption. A lack of deposition by the precursor alone, or a window's upper end, is therefore no sign that it's stable. In the other limit, if its carbon can also become graphite with no barrier, which may be too easy, the precursor alone first goes on depositing at 325 °C in rev-vdW-DF2. Only bare C atoms and chains become graphite, so any other fragments can jam the face, and delay that by over 100 K. RhCl3 (which is assumed to be as volatile as RhI3) leaves as fast as its vapour pressure in the model allows at 550 to 625 °C in r²SCAN+rVV10. That rate is an upper bound, and the pressure can be several powers of ten off, so any etching, onset or end of growth there is unsure. Near or below the simulated amounts of Cl*, DFT's layers rebuild the face or react, so their saturation is unsure, and a real face may go on reacting."}]}, {"quantity": "the lowest temperature at which the precursor by itself goes on depositing if its carbon can also become graphite with no barrier, in K", "methods_and_checks": ["Our own mean-field simulations of thermal ALD on one face of the film, every 25 °C from 50 to 650 °C, with rate constants from plane-wave DFT: rev-vdW-DF2's structures and vibrations, and each functional's single points. Doses are 10 Pa of the precursor for 2 s and 100 Pa of each co-reactant for 10 s. optB88-vdW is close kin to rev-vdW-DF2, and RPBE has no dispersion, which can give a molecule a false barrier to landing. The model has only the film's own surface and buries free carbon only where a quantity says so, so it can miss the decomposition that ends a real window. It assumes that by-products never return, so that an uphill cycle can run, that a dose of Si or B limits itself, and that just one layer of a compound film can react in a cycle, and mixes freely. It also assumes that H and a co-reactant's own species don't crowd the precursor's, though in DFT's layers they do. Many windows rest on that, so a note gives rev-vdW-DF2's value with shared crowding where it differs. Each cycle has its own list of steps, whose choice can change a carbon-bearing precursor's growth hundreds of times, and decide whether there is any. A full layer can jam, since a step's products need their whole size in it, which can give a false lack of growth. Growth counts as the film's where it's near its composition, the precursor doesn't go on depositing with its residues, and no one foreign solid stays favoured, with over one atom a nm² of its foreign elements on the face, through all the doses (in unlimited growth, the precursor's) of the last cycle, or of most of the last ones where they swing. One usually is after some dose, so a real film may be impure. Growth doesn't count as self-limited where a longer dose of the precursor, or of a co-reactant with Al or Zn, was found to raise the deposit steeply, to several layers. All four functionals put every checked deposition from a halide, a carbonyl or RuO4 too far uphill, by about half of its enthalpy's mean size, so a lack of growth, or etching, may be false even where they agree. This model missed our pass mark against published processes (70% of each outcome right, and temperatures within 50 K, better than guessing their median and 75% in order). So did an earlier version, whose cases guided its changes. It ran at its own doses, on flat faces, and is fitted to no case, but wasn't built blind to any. Growth counted, self-limited or not, at any temperature that the paper tried, unless one foreign solid stayed favoured. The figures are rev-vdW-DF2's. Its new cases are too few for a pass. Of 6 processes that grew the metal, it grew it in 3, but all of those are just old cases with one more dose. In 6 that grew an oxide or a nitride, it grew no metal, but nothing else either. For 7 precursors, its temperatures of decomposition were a mean 219 K from the published ones (42% of the absolute temperature; +162 K with its sign), or 120 K (23%; +40 K) if their carbon can become graphite, against 85 K for guessing their median. Many of the published ones are only upper bounds, and one is disputed. On the old cases, which are no test of the changes, it grew the metal in 19 of the 24 that did (RPBE in 4, and rev-vdW-DF2 in 2 if every adsorbate crowds every other), and wrongly in 3 of the 11 that didn't. It was off by 78 K (16%; +58 K) in 18 lowest reported temperatures of growth, against 47 K for guessing, and by 267 K (50%; +255 K) in 8 of decomposition, or 126 K (24%; +37 K) with graphite, against 86 K. Temperatures outside 50 to 650 °C count as those ends, and without graphite 9 of the 15 precursors didn't decompose below 650 °C. Most of the processes that grew the metal burn the ligands of Ru, Rh or Ir, and none confirms the model's growth from a chloride, or of a silicide or an aluminide. The model also missed our pass mark on published processes for Co, Cu, Ni, Pt, W and four nitrides, with no silicide or aluminide among them. They were listed beforehand, but the model was then changed after runs on closely related cycles, and a few weren't calculated. In rev-vdW-DF2 it grew the metal in 13 of 15 that did (7 if every adsorbate crowds every other, and 4 in RPBE), though two of those were only a Cu precursor's own decomposition. The count stayed at 13 until more of nitrogen's steps were added, which made it 14, but that came after these results had been seen, so the gain is no test. It grew the metal in just 2 of 12 more that had been set aside as poorer tests. It grew a conducting nitride in 2 of 10 that did, and only from 450 °C. Of 28 that gave an oxide, another nitride or nothing, it wrongly grew the conductor in 11 (4 with that crowding), and nothing in 14. With O₂ or O₃ as the only co-reactant, all 12 processes of Co, Cu, Ni and W really gave oxides, but it gave the metal in 7. It was off by a mean 122 K (23% of the absolute temperature; +89 K with its sign) in 11 lowest reported temperatures of growth, most of all on the nitrides, against 79 K for guessing their median. In 11 temperatures of decomposition, many only bounds and none on Cu or Ni, it was off by 264 K (51%; +264 K), or 135 K (26%; +84 K) with graphite, against 66 K. Those figures count as 650 °C the 2 that didn't grow below that, and the 7 that didn't decompose (1 with graphite)."], "members": [{"member": "Rh(C2H4)2Cp", "note": "No temperature can be given in RPBE. The precursor's carbon has no sink in the model's main runs, so any that stays shuts the face, and limits the growth by assumption. A lack of deposition by the precursor alone, or a window's upper end, is therefore no sign that it's stable. In the other limit, if its carbon can also become graphite with no barrier, which may be too easy, the precursor alone first goes on depositing at 600 °C in rev-vdW-DF2. Only bare C atoms and chains become graphite, so any other fragments can jam the face, and delay that by over 100 K.", "rev-vdW-DF2": 873.0, "r²SCAN+rVV10": 923.0, "optB88-vdW": 873.0}, {"member": "Rh(CH2CHCH2)(CO)2", "note": "Any metal from the precursor by itself grows at this compound face's rates, though it would soon cover the face, so such growth may be false. The precursor's carbon has no sink in the model's main runs, so any that stays shuts the face, and limits the growth by assumption. A lack of deposition by the precursor alone, or a window's upper end, is therefore no sign that it's stable. Only bare C atoms and chains become graphite, so any other fragments can jam the face, and delay that by over 100 K.", "rev-vdW-DF2": 573.0, "r²SCAN+rVV10": 598.0, "optB88-vdW": 598.0, "RPBE": 498.0}, {"member": "Rh(CH2CHCH2)3", "note": "With shared crowding, 598 K. Any metal from the precursor by itself grows at this compound face's rates, though it would soon cover the face, so such growth may be false. As the precursor lands, a ligand already lets go of much of its hold on the metal, so its binding includes that, and its first barriers aren't those of the whole molecule. Whether a search finds such a form is partly chance, and can make similar precursors' binding differ by over 2 eV. The precursor's carbon has no sink in the model's main runs, so any that stays shuts the face, and limits the growth by assumption. A lack of deposition by the precursor alone, or a window's upper end, is therefore no sign that it's stable. Only bare C atoms and chains become graphite, so any other fragments can jam the face, and delay that by over 100 K.", "rev-vdW-DF2": 573.0, "r²SCAN+rVV10": 623.0, "optB88-vdW": 598.0, "RPBE": 573.0}, {"member": "Rh(Me-amd)(CO)2", "note": "Any metal from the precursor by itself grows at this compound face's rates, though it would soon cover the face, so such growth may be false. As the precursor lands, a ligand already lets go of much of its hold on the metal, so its binding includes that, and its first barriers aren't those of the whole molecule. Whether a search finds such a form is partly chance, and can make similar precursors' binding differ by over 2 eV. The precursor's carbon has no sink in the model's main runs, so any that stays shuts the face, and limits the growth by assumption. A lack of deposition by the precursor alone, or a window's upper end, is therefore no sign that it's stable. Only bare C atoms and chains become graphite, so any other fragments can jam the face, and delay that by over 100 K.", "r²SCAN+rVV10": 473.0, "optB88-vdW": 423.0, "RPBE": 473.0}, {"member": "Rh(acac)(CO)2", "note": "No temperature can be given in r²SCAN+rVV10 and optB88-vdW. With shared crowding, 748 K. Any metal from the precursor by itself grows at this compound face's rates, though it would soon cover the face, so such growth may be false. As the precursor lands, a ligand already lets go of much of its hold on the metal, so its binding includes that, and its first barriers aren't those of the whole molecule. Whether a search finds such a form is partly chance, and can make similar precursors' binding differ by over 2 eV. The precursor's carbon has no sink in the model's main runs, so any that stays shuts the face, and limits the growth by assumption. A lack of deposition by the precursor alone, or a window's upper end, is therefore no sign that it's stable. In the other limit, if its carbon can also become graphite with no barrier, which may be too easy, the precursor alone first goes on depositing at 575 °C in rev-vdW-DF2. Only bare C atoms and chains become graphite, so any other fragments can jam the face, and delay that by over 100 K. Near or below the simulated amounts of O*, DFT's layers rebuild the face or react, so their saturation is unsure, and a real face may go on reacting.", "rev-vdW-DF2": 848.0, "RPBE": 773.0}, {"member": "Rh(acac)3", "note": "No temperature can be given in RPBE. Any metal from the precursor by itself grows at this compound face's rates, though it would soon cover the face, so such growth may be false. The precursor's carbon has no sink in the model's main runs, so any that stays shuts the face, and limits the growth by assumption. A lack of deposition by the precursor alone, or a window's upper end, is therefore no sign that it's stable. In the other limit, if its carbon can also become graphite with no barrier, which may be too easy, the precursor alone first goes on depositing at 375 °C in rev-vdW-DF2. Only bare C atoms and chains become graphite, so any other fragments can jam the face, and delay that by over 100 K.", "rev-vdW-DF2": 648.0, "r²SCAN+rVV10": 923.0, "optB88-vdW": 923.0}, {"member": "RhCp(CO)2", "note": "The precursor's carbon has no sink in the model's main runs, so any that stays shuts the face, and limits the growth by assumption. A lack of deposition by the precursor alone, or a window's upper end, is therefore no sign that it's stable. In the other limit, if its carbon can also become graphite with no barrier, which may be too easy, the precursor alone first goes on depositing at 625 °C in rev-vdW-DF2. Only bare C atoms and chains become graphite, so any other fragments can jam the face, and delay that by over 100 K.", "rev-vdW-DF2": 898.0, "r²SCAN+rVV10": 923.0, "optB88-vdW": 873.0, "RPBE": 898.0}, {"member": "[RhCl(CO)2]2", "note": "Any metal from the precursor by itself grows at this compound face's rates, though it would soon cover the face, so such growth may be false. The precursor's carbon has no sink in the model's main runs, so any that stays shuts the face, and limits the growth by assumption. A lack of deposition by the precursor alone, or a window's upper end, is therefore no sign that it's stable. In the other limit, if its carbon can also become graphite with no barrier, which may be too easy, the precursor alone first goes on depositing at 325 °C in rev-vdW-DF2. Only bare C atoms and chains become graphite, so any other fragments can jam the face, and delay that by over 100 K. RhCl3 (which is assumed to be as volatile as RhI3) leaves as fast as its vapour pressure in the model allows at 550 to 625 °C in r²SCAN+rVV10. That rate is an upper bound, and the pressure can be several powers of ten off, so any etching, onset or end of growth there is unsure. Near or below the simulated amounts of Cl*, DFT's layers rebuild the face or react, so their saturation is unsure, and a real face may go on reacting.", "rev-vdW-DF2": 598.0, "r²SCAN+rVV10": 648.0, "optB88-vdW": 623.0, "RPBE": 648.0}]}, {"quantity": "the width of the film's window of self-limited growth up to 400 °C, in K (25 for each temperature in it)"}]}